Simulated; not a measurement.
{"series": "Adsorption of the disubstituted silanes, SiH2X2, on bare rutile TiO₂(110)", "what_changes": "the group X", "about": "These values are gathered from the members' own records, and the series may have further members that aren't given here. A pair of members is compared in the methods that have both. The methods disagree on it if two put it in opposite orders, each by more than any stated margin, and it's otherwise too close to tell if one is within that margin. Signs are counted likewise. A percentage is null where the mean size is within the margin. Agreement between methods doesn't show that they're right.", "quantities": [{"quantity": "adsorption energy, in eV", "methods_and_checks": ["Plane-wave PAW DFT, with one adsorbate in a periodic slab's cell. A learned potential proposed the poses, r²SCAN+rVV10 relaxed the best, and the other functionals took its lowest structure, which they relaxed again on metals and left as it was elsewhere, so another form may be lower in them. Each value is for the lowest structure found in which the adsorbate stays whole, counted from the clean slab and the free adsorbate, and is negative for binding. A member that reacted in every start, or in effect in its lowest structure, is missing. Reactions weren't searched for and no barrier was calculated, so a member with no remark on a lower product may be only metastable too. Members can also differ in their cell, as each one's coverage shows, and unlike surfaces in their slab's thickness and in how fully they're ended."], "members": [{"member": "SiH2Cl2", "note": "0.9 per nm²; Cl bonded to the surface's Ti at 2.89 Å; the search also met a lower product of a reaction, at -1.82 eV in r²SCAN+rVV10; that product may have a partly filled band, so its energy may depend more than usual on the coverage; its class is unchecked against measurements; its own record has a doubt", "r²SCAN+rVV10": -0.83, "rev-vdW-DF2": -0.69, "RPBE-D3": -0.65, "HSE06-D3": -0.99, "ωB97M-V": -0.9}, {"member": "SiH2I2", "note": "0.9 per nm²; I bonded to the surface's Ti at 3.30 Å; the search also met a lower product of a reaction, at -2.28 eV in r²SCAN+rVV10; its class is unchecked against measurements", "r²SCAN+rVV10": -0.9, "rev-vdW-DF2": -0.76, "RPBE-D3": -0.8, "HSE06-D3": -1.27, "ωB97M-V": -1.01}, {"member": "SiH2(NEt2)2", "note": "0.7 per nm²; H bonded to the surface's Ti at 2.01 Å; the search also met a lower product of a reaction, at -2.88 eV in r²SCAN+rVV10; that product may have a partly filled band, so its energy may depend more than usual on the coverage; its class is unchecked against measurements; its own record has a doubt", "r²SCAN+rVV10": -1.37, "rev-vdW-DF2": -1.13, "RPBE-D3": -1.35, "HSE06-D3": -1.62, "ωB97M-V": -1.43}, {"member": "SiH2(NHtBu)2", "note": "0.7 per nm²; N bonded to the surface's Ti at 2.37 Å, hydrogen-bonded; the search also met a lower product of a reaction, at -2.64 eV in r²SCAN+rVV10; that product may have a partly filled band, so its energy may depend more than usual on the coverage; its class is unchecked against measurements; its own record has a doubt", "r²SCAN+rVV10": -2.03, "rev-vdW-DF2": -1.64, "RPBE-D3": -1.83, "HSE06-D3": -2.31, "ωB97M-V": -2.19}], "agreement": {"margin": 0.05, "all methods": {"on_each_member's_sign": {"agree": 4, "disagree": 0}, "on_each_pair's_order": {"agree": 6, "disagree": 0}}, "rev-vdW-DF2 against r²SCAN+rVV10": {"on_each_member's_sign": {"agree": 4, "disagree": 0}, "on_each_pair's_order": {"agree": 6, "disagree": 0}, "mean_difference": 0.228, "mean_absolute_difference_as_percent_of_the_mean_size": 17.7, "mean_absolute_difference_in_changes_between_members_as_percent_of_their_mean_size": 20.9}, "RPBE-D3 against r²SCAN+rVV10": {"on_each_member's_sign": {"agree": 4, "disagree": 0}, "on_each_pair's_order": {"agree": 6, "disagree": 0}, "mean_difference": 0.125, "mean_absolute_difference_as_percent_of_the_mean_size": 9.7, "mean_absolute_difference_in_changes_between_members_as_percent_of_their_mean_size": 15.2}, "HSE06-D3 against r²SCAN+rVV10": {"on_each_member's_sign": {"agree": 4, "disagree": 0}, "on_each_pair's_order": {"agree": 6, "disagree": 0}, "mean_difference": -0.265, "mean_absolute_difference_as_percent_of_the_mean_size": 20.7, "mean_absolute_difference_in_changes_between_members_as_percent_of_their_mean_size": 16.2}, "ωB97M-V against r²SCAN+rVV10": {"on_each_member's_sign": {"agree": 4, "disagree": 0}, "on_each_pair's_order": {"agree": 6, "disagree": 0}, "mean_difference": -0.1, "mean_absolute_difference_as_percent_of_the_mean_size": 7.8, "mean_absolute_difference_in_changes_between_members_as_percent_of_their_mean_size": 8.4}}}]}